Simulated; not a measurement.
{"formula": "Y5InSn2", "space_group": "I4/mcm", "property": "plasma frequency and Fermi velocity", "method": {"name": "r²SCAN", "program": "The DFT code and BoltzTraP2 26.3.1", "known_error": "In our tests on 28 metals, its plasma frequencies missed the measured ones by 13% in the median and were mostly too high, most of all in the magnets Fe and FeSn, at 1.7 and 2.6 times the measured."}, "notes": ["BoltzTraP2 interpolated the bands from 301 irreducible k-points. The sums over the Fermi surface are at 300 K, without spin–orbit coupling. The plasma frequency is Drude's, unscreened. All electrons are taken to have one mean free path λ, which isn't calculated. Correlations that make electrons heavier are left out."], "values": {"plasma_frequency_eV": 1.61, "rms_fermi_velocity_1e5_m_per_s": 2.42, "resistivity_times_mean_free_path_1e-16_ohm_m2": 51.7, "lowest_plasma_frequency_eV": 1.53, "highest_plasma_frequency_eV": 1.65, "resistivity_times_mean_free_path_along_best_axis_1e-16_ohm_m2": 49.3, "resistivity_times_mean_free_path_along_worst_axis_1e-16_ohm_m2": 57.2}, "structure": {"cell": {"a": 8.131, "c": 14.049}, "sites": [["Y", "4c", 0, 0, 0], ["Y", "16l", 0.1603, 0.6603, 0.1475], ["In", "4a", 0, 0, 0.25], ["Sn", "8h", 0.3586, 0.8586, 0]], "relaxed_in": "r²SCAN", "starting_structure": "a guess, made by putting other elements into a known structure and scaling its cell"}, "ground_state": {"method": "r²SCAN", "program": "dft", "energy_above_hull_meV_per_atom": 62, "magnetic_order": "none"}, "notes_on_the_results": {"notes": ["The plasma frequency is 1.65 eV in the ab plane and 1.53 along c, with a root mean square of 1.61. On their own k-mesh, these sums have 0.49 states per eV and atom at the Fermi level.", "The resistivity times λ is 49.3 × 10⁻¹⁶ Ω m² in the ab plane and 57.2 along c, with a harmonic mean of 51.7."]}, "run_times": {"this_property": ["r²SCAN single point with band energies, 7 runs (16 atoms, 5×5×5 k-mesh): from 9 s (bands at 50 k-points) to 2.1 min (bands at 320 k-points) on 16 vCPUs, summing to 5.3 min.", "BoltzTraP2, band interpolation and Boltzmann transport, 4 runs (16 atoms): from 3 s (8 bands, 27 irreducible k-points) to 5 s (9 bands, 301 irreducible k-points) on 4 vCPUs (AMD EPYC), summing to 16 s.", "Together these used 85 vCPU-minutes."]}}